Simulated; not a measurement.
{"formula": "Bi10O12(SeO4)3", "space_group": "C2", "property": "orbital make-up of the electronic states", "method": {"name": "r²SCAN, with Löwdin's projections of the states", "program": "our DFT code", "known_error": "In our tests on 61 crystals, our DFT code and VASP agreed within 0.05 eV on a centre and 1 point on a share nine times in ten, but another choice of orbitals often changes a share by 10 to 60% of itself, and typically moves a centre by 0.1 eV, or by 0.3 for an early metal's d and 0.7 for a metal's p."}, "notes": ["Our DFT code projects the states on free atoms' orbitals, made orthogonal by Löwdin's method, and our own script averages over energy, so counts and shares are approximate.", "A shell's centre is the mean energy of the middle 80% of its filled states, over all its element's atoms, and its marks are the means around their 10% and 90% points. Its count includes its share of the bonds, so a formally empty shell has one too.", "What a shell has below the lowest energy that is counted, as in the 2s bands of N, O and F, is left out, so its count can be short.", "Energies are from the valence-band top, and states are counted down to −12 eV, or −17 for Bi 6s. A shell may have gaps between its marks, so its centre is a mean and needn't be a level. Weight in a distant band can pull a mark far out, and the centre too.", "The shares of the highest filled and the lowest empty state are means over any states that are degenerate with them. Those within 0.3 eV can differ, since a flatter band nearby can outweigh that state.", "The rest of the states lies in shells that aren't named, such as most elements' outer s, or in no orbital, as between the atoms.", "These states are calculated without spin–orbit coupling, which would split Bi 6p and Se 4p.", "The remaining notes are on the crystal's structure and ground state.", "With spin–orbit coupling a gap in r²SCAN is usually too narrow, so it needn't be nearer the real one than the gap without."], "caution": "The crystal's structure or ground state is in some doubt; see the notes after the results.", "structure": {"cell": {"a": 23.791, "b": 5.706, "c": 8.502, "beta": 97}, "sites": [["Bi", "4c", 0.0347, 0, 0.3156], ["Bi", "4c", 0.077, 0.4985, 0.5877], ["Bi", "4c", 0.1463, 0.4959, 0.2398], ["Bi", "4c", 0.1933, 0.9236, 0.5443], ["Bi", "4c", 0.2412, 0.4961, 0.8152], ["Se", "2a", 0, 0.4875, 0], ["Se", "4c", 0.1304, 0.9728, 0.9177], ["O", "2b", 0, 0.2064, 0.5], ["O", "2b", 0, 0.7231, 0.5], ["O", "4c", 0.0201, 0.3278, 0.8553], ["O", "4c", 0.0526, 0.6543, 0.079], ["O", "4c", 0.0798, 0.9031, 0.7759], ["O", "4c", 0.1007, 0.274, 0.3942], ["O", "4c", 0.1077, 0.7578, 0.4154], ["O", "4c", 0.1127, 0.0972, 0.0794], ["O", "4c", 0.1686, 0.7366, 0.9735], ["O", "4c", 0.1739, 0.1518, 0.8371], ["O", "4c", 0.1771, 0.5726, 0.6336], ["O", "4c", 0.2207, 0.7593, 0.3395], ["O", "4c", 0.2235, 0.2758, 0.3129]], "relaxed_in": "r²SCAN", "starting_structure": "a guess, made by putting other elements into another crystal's structure, and relaxing or resizing it with learned potentials"}, "values": {"filled_shells": {"Bi 6s": {"electrons_per_atom": 1.8, "centre_eV": -7.92, "lower_mark_eV": -9.9, "upper_mark_eV": -0.8}, "Bi 6p": {"electrons_per_atom": 1.3, "centre_eV": -3.25, "lower_mark_eV": -5.5, "upper_mark_eV": -1.0}, "Se 4p": {"electrons_per_atom": 1.4, "centre_eV": -5.97, "lower_mark_eV": -6.5, "upper_mark_eV": -3.9}, "O 2p": {"electrons_per_atom": 4.9, "centre_eV": -2.55, "lower_mark_eV": -6.4, "upper_mark_eV": -0.7}}, "shares_within_0.3_eV_of_the_valence_band_top_percent": {"O 2p": 76, "Bi 6s": 15, "Bi 6p": 6, "the rest": 2}, "shares_within_0.3_eV_of_the_conduction_band_bottom_percent": {"Bi 6p": 57, "O 2p": 20, "Bi 6s": 3, "the rest": 21}, "shares_of_the_highest_filled_state_percent": {"O 2p": 78, "Bi 6s": 16, "Bi 6p": 4, "the rest": 2}, "shares_of_the_lowest_empty_state_percent": {"Bi 6p": 59, "O 2p": 18, "Bi 6s": 3, "the rest": 20}}, "ground_state": {"method": "r²SCAN", "program": "our DFT code", "energy_above_hull_meV_per_atom": 0, "magnetic_order": "none"}, "notes_on_the_results": {"notes": ["The remaining notes are on the crystal's structure and ground state.", "The ground state's band edges weren't searched for again with spin–orbit coupling, so its gap with that may be too wide.", "Without spin–orbit coupling, a wide gap in r²SCAN of an oxide of Bi is typically within about 10% of the measured edge of absorption."]}, "run_times": {"this_property": ["Our DFT code, r²SCAN single point with density of states (37 atoms, 75 k-points, 700-point k-mesh for the density of states): 5.6 min on 16 vCPUs (AMD EPYC)."]}}